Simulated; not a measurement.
{"formula": "TiAg9", "space_group": "C2/m", "property": "plasma frequency and Fermi velocity", "method": {"name": "r²SCAN", "program": "The DFT code and BoltzTraP2 26.3.1", "known_error": "In our tests on 28 metals, its plasma frequencies missed the measured ones by 13% in the median and were mostly too high, most of all in the magnets Fe and FeSn, at 1.7 and 2.6 times the measured."}, "notes": ["BoltzTraP2 interpolated the bands from 7204 irreducible k-points. The sums over the Fermi surface are at 300 K, without spin–orbit coupling, averaged over magnetic domains. The plasma frequency is Drude's, unscreened. All electrons are taken to have one mean free path λ, which isn't calculated. Correlations that make electrons heavier are left out.", "These are the figures of the magnetic order that is given, and can change much with that order.", "The remaining notes are on the crystal's structure and ground state.", "r²SCAN can give a metal moments that are too large, or that the real one lacks, and can choose the wrong order."], "caution": "The crystal's structure or ground state is in some doubt; see the notes after the results.", "values": {"plasma_frequency_eV": 3.13, "rms_fermi_velocity_1e5_m_per_s": 4.03, "resistivity_times_mean_free_path_1e-16_ohm_m2": 22.1, "lowest_plasma_frequency_eV": 2.97, "highest_plasma_frequency_eV": 3.29, "resistivity_times_mean_free_path_along_best_axis_1e-16_ohm_m2": 20.7, "resistivity_times_mean_free_path_along_worst_axis_1e-16_ohm_m2": 24.5}, "structure": {"cell": {"a": 9.136, "b": 4.058, "c": 9.286, "beta": 90.67}, "sites": [["Ti", "2a", 0, 0, 0], ["Ag", "2d", 0, 0.5, 0.5], ["Ag", "4i", 0.1007, 0, 0.2996], ["Ag", "4i", 0.2001, 0, 0.6006], ["Ag", "4i", 0.2995, 0, 0.9028], ["Ag", "4i", 0.4031, 0, 0.1991]], "relaxed_in": "r²SCAN", "starting_structure": "a guess, made by putting other elements into a structure that a learned potential had relaxed, and scaling its cell"}, "ground_state": {"method": "r²SCAN", "program": "dft", "energy_above_hull_meV_per_atom": 56, "magnetic_order": "antiferromagnetic"}, "notes_on_the_results": {"notes": ["The plasma frequency is 3.29 eV at 14° from [10−1], 3.13 along b and 2.97 at 13° from [101], with a root mean square of 3.13. On their own k-mesh, these sums have 0.40 states per eV and atom at the Fermi level.", "The resistivity times λ is 20.7 × 10⁻¹⁶ Ω m² at 19° from [10−1], 21.3 along b and 24.5 at 18° from [101], with a harmonic mean of 22.1.", "The remaining notes are on the crystal's structure and ground state.", "A non-collinear magnetic order, of which none was calculated, is likely to be lower."]}, "run_times": {"this_property": ["r²SCAN single point with band energies, 56 runs (20 atoms, 288 k-points, spin-polarised): from 95 s (bands at 160 k-points) to 7.0 min (bands at 240 k-points) on 16 vCPUs, summing to 2.7 h.", "BoltzTraP2, band interpolation and Boltzmann transport, 4 runs (20 atoms): from 4 s (18 bands, 121 irreducible k-points) to 30 s (20 bands, 2,468 irreducible k-points) on 4 vCPUs (Intel Xeon), summing to 45 s.", "BoltzTraP2, band interpolation and Boltzmann transport (20 atoms, 20 bands, 7,204 irreducible k-points): 2.0 min on 32 vCPUs (Intel Xeon).", "Together these used 45 vCPU-hours."]}}